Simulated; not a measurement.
{"formula": "CaMoN2", "space_group": "P6_3/mmc", "property": "band gap", "method": {"name": "HSE06, without phonons or spin–orbit coupling, but for the values that name the coupling", "program": "dft"}, "structure": {"cell": {"a": 3.02, "c": 11.372}, "sites": [["Ca", "2a", 0, 0, 0], ["Mo", "2c", "1/3", "2/3", 0.25], ["N", "4f", "1/3", "2/3", 0.6401]], "relaxed_in": "r²SCAN", "starting_structure": "a guess, made by putting other elements into another crystal's structure, and relaxing or resizing it with learned potentials"}, "values": {"band_gap_eV": 0.47, "gap_type": "indirect", "valence_top_at": "Γ", "conduction_bottom_at": "K", "least_direct_gap_eV": 1.73, "least_direct_gap_at": "Γ", "band_gap_with_spin_orbit_eV": 0.47}, "ground_state": {"method": "r²SCAN", "program": "dft", "energy_above_hull_meV_per_atom": 0, "band_gap_eV": 0.15, "magnetic_order": "none"}, "notes_on_the_results": {"notes": ["Spin–orbit coupling doesn't change the gap in r²SCAN on this structure, and so is taken not to change HSE06's."], "on_the_method": {"known_error": "In our tests on 27 semiconductors to which it gave under 1 eV, HSE06 missed the measured gap by 0.2 eV on average."}}, "run_times": {"this_property": ["HSE06 single point with band energies (8 atoms, 243 k-points, bands at 2 k-points): 17 s on 16 vCPUs (AMD EPYC).", "HSE06 single point (8 atoms, 243 k-points): 18 s on 16 vCPUs (AMD EPYC).", "r²SCAN+SOC single point with band energies (8 atoms, 243 k-points, with a search for the band edges over many further k-points): 6 s on 16 vCPUs (AMD EPYC).", "Together these used 11 vCPU-minutes.", "Of these, the runs added for a study of the band edges with spin–orbit coupling (methods run: r²SCAN+SOC) used 96 vCPU-seconds.", "A calculation may also rest on runs that weren't added for it."]}}